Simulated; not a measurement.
{"property": "local vibrational modes of a defect", "host": "wurtzite GaN", "formula": "GaN", "defect": "Fe on a site of Ga paired with Mg on a site of Ga", "symbol": "Fe_Ga–Mg_Ga", "charge": "-1", "space_group_of_the_host": "P6_3mc", "series": ["Local modes of Mg on a site of Ga paired with another defect, in wurtzite GaN", "Local modes of Fe_Ga–Mg_Ga in wurtzite GaN, by charge", "Local modes of Fe_Ga–Mg_Ga(-1) across hosts"], "method": "Every value is calculated by DFT, and not measured, in the plane-wave PAW program VASP 6.6.1, and is in the meta-GGA r²SCAN unless it's under another method's name. The cell has 72 sites, on the lattice of r²SCAN in our DFT code, with one mean-value k-point, a cutoff of 500 eV and the PAW files Fe_pv, Ga_d_GW, Mg and N_GW_new. Its charge has a uniform background, and its forces no correction for that. Each run began with a rough one in PBEsol, from neutral atoms, whose mismatch in charge can set off a BRMIX warning there. The form and spin that it starts from were the lowest at this charge in HSE06, in a search of many sites, shapes and spins in our DFT code, on an earlier build, in which this charge is stable for some Fermi levels. That leaves out states whose carrier spreads into the host's bands. Such a search misses a lower form in about 4% of cases. r²SCAN relaxed that start, and moved the light atom (Mg#1) by ±0.02 Å along three axes. The other force constants began as the perfect supercell's in r²SCAN, with guessed springs for new bonds. Those that a local mode needs were then calculated, by further moves along it, until at least 95% of it lay along calculated moves. That analysis is by our own code. To compare methods, the screened hybrid HSE06 and the GGAs PBEsol and RPBE were each set to relax the defect in that cell, and to move it there along the highest of those modes, up to three (only the highest of a degenerate set), allowing for a small change in their shape. All keep that one lattice. Each method's own would change its values. There is no dispersion term, spin–orbit coupling, temperature or zero-point expansion of the lattice.", "lab_check": "For modes of heavier atoms, r²SCAN passed a check against 45 measured lines in semiconductors, with none in an oxide. It found no mode for one. Its harmonic values of the rest were 2.0% off on average and 9% at worst, and its changes between defects in one host were 8% off, with the right sign in 269 of the 270 that were over 3%. HSE06 was about 2% off, and PBEsol and RPBE 3 to 4% too low. Over both H and heavier atoms, 45 isotope shifts were 4.6% off. Most of the measured lines were read in abstracts, reviews and tables, and no mode in a gap of the host's bands was among them.", "known_error": "In 95 defects in oxides, nitrides and other crystals with wide gaps, a cell of about twice this size changed local modes by 0.5% on average and 2.6% at most, but for one that relaxed otherwise. A 2×2×2 k-mesh changed those of about 120 defects by 0.2% on average and 3% at most. Harder PAW files at 950 eV changed 115 defects' modes by 0.5% on average and 7% at most. Moving every atom changed three defects' by at most 0.2%. A mode near a band's edge can count as local in one cell and not in another, and one can be missed if it's weakly localised, above all in a gap, or if it lies mostly on a displaced neighbour. Under 1,000 cm⁻¹ HSE06's values, which come from its forces, are now and then rough. ", "definitions": "A local mode here lies outside the perfect crystal's phonon bands (over 1% above their top, or in a gap and 2.5% clear of them), and has at least 30% of its kinetic energy on the light atoms and their neighbours. The defect's other atoms may have modes of their own, which are given apart, and only where they were calculated and lie over 2% above the bands. The point group is that of the atoms within about 3 Å of the defect, to 0.05 Å. Modes that it makes degenerate are given as one, at their mean, since the cell's shape and its k-points can split them, and can lower the point group too. Wavenumbers are harmonic unless they're called anharmonic, and are for each element's commonest isotope. Whether a mode shows in infrared absorption or Raman scattering isn't calculated. A light atom's force constants and own wavenumbers are with every other atom held, along its three principal axes, and aren't lines of a spectrum. Its quartiles are those of the wavenumbers among which its kinetic energy along that axis is shared once all atoms move. Inside the host's bands these are rough, since they rest mostly on the perfect crystal's force constants, and are no sharp lines. A small v is a vacancy.", "structure_in_r²SCAN": {"shape": "One Fe lies on a 4-fold site of Ga, with 4 N at 1.92 to 1.98 Å. One Mg lies on a 4-fold site of Ga, with 4 N at 2.03 to 2.04 Å. Those two atoms are 3.16 Å apart.", "point_group": "Cs", "atoms_Å": {"Mg#1": "0.000 0.000 0.000", "N#2": "1.669 0.956 -0.640", "N#3": "0.002 -1.924 -0.638", "N#4": "-1.674 0.965 -0.646", "N#5": "0.001 -0.001 2.043", "Fe#6": "-1.598 0.921 -2.561", "Ga#7": "3.186 0.011 0.018", "Ga#8": "-1.577 0.909 2.618", "Ga#9": "1.579 0.907 2.618", "Ga#10": "1.609 2.742 0.019", "Ga#11": "1.581 -2.763 0.019", "Ga#12": "-1.600 2.755 0.019", "Ga#13": "-1.579 -2.760 0.019", "Ga#14": "-0.003 -1.823 2.618"}, "largest_force_left_eV/Å": 0.006}, "electrons_in_r²SCAN": {"net_spin_μB": 5, "moments_in_the_atoms'_spheres_μB": {"N#4": 0.17, "Fe#6": 3.88}, "least_gap_within_one_spin_at_the_k_point_eV": 2.5, "energies_of_other_net_spins_above_it_unrelaxed_eV": {"3 μB": 1.21, "7 μB": 3.62}}, "top_of_the_host's_phonon_bands_in_r²SCAN": "742 cm⁻¹, from the force constants of a perfect cell of 156 sites. Those lack the long-range field of the longest longitudinal optical waves, which may lie higher, or in a gap. Without that field a gap among the optical bands can also close, and a mode in it then isn't listed.", "local_modes": [{"r²SCAN_wavenumber_cm⁻¹": 374, "degeneracy": 1, "lies": "in the gap between the host's phonon bands, from 342 to 538 cm⁻¹", "shares_of_its_kinetic_energy": {"Mg#1": 0.4, "Ga#13": 0.09, "Ga#10": 0.08, "Ga#11": 0.07, "N#3": 0.04, "Ga#7": 0.03, "N#2": 0.02, "Ga#12": 0.02}, "moves_for_a_longest_of_1": {"Mg#1": "0.27 0.96 0.01", "N#2": "0.24 0.15 -0.10", "N#3": "0.01 0.38 0.14", "N#4": "-0.07 0.07 -0.01", "Fe#6": "0.00 0.00 0.07", "Ga#7": "-0.12 0.10 -0.03", "Ga#9": "-0.02 -0.01 -0.08", "Ga#10": "-0.06 -0.25 -0.04", "Ga#11": "0.17 -0.17 0.04", "Ga#12": "0.04 -0.13 -0.02", "Ga#13": "-0.18 -0.21 0.04", "Ga#14": "0.00 -0.02 0.10"}, "changes_of_bonds_with_those_moves": {"Mg#1–N#2": -0.37, "Mg#1–N#3": 0.52, "Mg#1–N#4": -0.14}, "direction_of_Mg#1's_move": "89° from the c axis", "isotopes_in_r²SCAN": [{"change": "²⁶Mg in place of ²⁴Mg at Mg#1", "wavenumber_cm⁻¹": 368, "shift_cm⁻¹": -5.7}], "by_method_cm⁻¹": {"r²SCAN": 374, "HSE06": 375, "PBEsol": 362, "RPBE": 367}, "methods'_range_as_%_of_their_mean": 3.5}, {"r²SCAN_wavenumber_cm⁻¹": 370, "degeneracy": 1, "lies": "in the gap between the host's phonon bands, from 342 to 538 cm⁻¹", "shares_of_its_kinetic_energy": {"Mg#1": 0.43, "Ga#7": 0.07, "Ga#12": 0.07, "Fe#6": 0.06, "N#4": 0.03, "Ga#10": 0.03, "N#2": 0.02, "Ga#11": 0.02}, "moves_for_a_longest_of_1": {"Mg#1": "0.96 -0.24 -0.12", "N#2": "0.26 0.13 -0.10", "N#3": "0.02 -0.10 -0.04", "N#4": "0.32 -0.17 0.05", "N#5": "0.01 0.00 -0.06", "Fe#6": "0.00 0.00 -0.23", "Ga#7": "-0.24 0.06 -0.05", "Ga#8": "-0.05 0.03 0.11", "Ga#9": "0.01 0.00 -0.05", "Ga#10": "0.00 -0.15 -0.04", "Ga#11": "-0.09 0.10 -0.02", "Ga#12": "-0.05 0.23 0.05"}, "changes_of_bonds_with_those_moves": {"Mg#1–N#2": -0.41, "Mg#1–N#3": -0.16, "Mg#1–N#4": 0.51}, "direction_of_Mg#1's_move": "83° from the c axis", "isotopes_in_r²SCAN": [{"change": "²⁶Mg in place of ²⁴Mg at Mg#1", "wavenumber_cm⁻¹": 364, "shift_cm⁻¹": -6.1}], "by_method_cm⁻¹": {"r²SCAN": 370, "HSE06": 372, "PBEsol": 357, "RPBE": 362}, "methods'_range_as_%_of_their_mean": 4.2}, {"r²SCAN_wavenumber_cm⁻¹": 364, "degeneracy": 1, "lies": "in the gap between the host's phonon bands, from 342 to 538 cm⁻¹", "shares_of_its_kinetic_energy": {"Mg#1": 0.36, "Ga#14": 0.1, "Ga#9": 0.09, "Ga#8": 0.08, "Fe#6": 0.05, "N#5": 0.03}, "moves_for_a_longest_of_1": {"Mg#1": "-0.12 0.02 -0.99", "N#2": "0.08 0.05 -0.06", "N#3": "0.00 -0.12 -0.05", "N#4": "-0.16 0.09 -0.05", "N#5": "0.00 0.00 -0.35", "Fe#6": "0.10 -0.09 0.20", "Ga#7": "-0.01 0.01 -0.06", "Ga#8": "-0.21 0.14 0.12", "Ga#9": "0.21 0.15 0.15", "Ga#12": "0.01 -0.09 -0.05", "Ga#13": "0.04 0.03 -0.03", "Ga#14": "0.00 -0.27 0.15"}, "changes_of_bonds_with_those_moves": {"Mg#1–N#2": -0.12, "Mg#1–N#3": -0.16, "Mg#1–N#4": -0.24, "Mg#1–N#5": 0.64}, "direction_of_Mg#1's_move": "7° from the c axis", "isotopes_in_r²SCAN": [{"change": "²⁶Mg in place of ²⁴Mg at Mg#1", "wavenumber_cm⁻¹": 359, "shift_cm⁻¹": -5.0}], "by_method_cm⁻¹": {"r²SCAN": 364, "HSE06": 365, "PBEsol": 351, "RPBE": 356}, "methods'_range_as_%_of_their_mean": 3.9}], "light_atoms_in_r²SCAN": [{"atom": "Mg#1", "neighbours_Å": {"N#2": 2.027, "N#3": 2.027, "N#4": 2.037, "N#5": 2.043}, "principal_axes": [{"axis": "-0.52 -0.85 0.00", "force_constant_eV/Å²": 14.5, "own_wavenumber_cm⁻¹": 405, "quartiles_cm⁻¹": [290, 370, 370]}, {"axis": "-0.85 0.52 0.14", "force_constant_eV/Å²": 13.9, "own_wavenumber_cm⁻¹": 397, "quartiles_cm⁻¹": [290, 370, 370]}, {"axis": "0.12 -0.07 0.99", "force_constant_eV/Å²": 12.7, "own_wavenumber_cm⁻¹": 380, "quartiles_cm⁻¹": [280, 360, 360]}]}], "bonds_by_method_Å": {"mean from Mg#1 to N#2, N#3, N#4 and N#5": {"r²SCAN": 2.034, "HSE06": 2.04, "PBEsol": 2.042, "RPBE": 2.027}}, "host_crystal": {"primitive_cell_Å": ["3.1839 0.0000 0.0000", "-1.5920 2.7574 0.0000", "0.0000 0.0000 5.1846"], "supercell_matrices": {"72 sites": [[-2, 1, 1], [2, -1, 1], [3, 3, 1]]}}, "run_times": ["r²SCAN relaxation, force constants and local modes, in VASP, in the small cell (72 atoms): 5,265 s on 16 vCPUs (Intel Xeon).", "HSE06 relaxation and displacements, in VASP, in the small cell (72 atoms): 9,988 s on 32 vCPUs (AMD EPYC).", "PBEsol relaxation and displacements, in VASP, in the small cell (72 atoms): 774 s on 16 vCPUs (Intel Xeon).", "RPBE relaxation and displacements, in VASP, in the small cell (72 atoms): 1,142 s on 16 vCPUs (AMD EPYC).", "r²SCAN single point at another spin, in VASP, in the small cell, 2 runs (72 atoms): 260 to 302 s each on 16 vCPUs (AMD EPYC)."]}